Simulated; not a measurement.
{"material": "amorphous Ge₄₀Sb₁₁S₄₉", "family": "chalcogenide glasses", "design": {"Ge": 40, "As": 0, "Sb": 11, "Si": 0, "Ga": 0, "chalcogens": {"S": 100}}, "nominal_atomic_percent": {"Ge": 40, "Sb": 11, "S": 49.0}, "method": "One small cell of this glass, which a learned potential quenched from the melt. r²SCAN-D3 in the DFT code relaxed the atoms without spin, in a cell whose volume the potential had set, and HSE06 was run on the result. A gap lies between a cell's highest filled and lowest empty levels at Γ. The gap without tail states leaves about four orbitals per hundred atoms out of each band. The formation energy is from the elements' crystals, with no correction. The quench is many orders of magnitude faster than any real melt's, and the glass has no hydrogen or pores, so a deposited film may be denser or lighter. This composition may crystallise or unmix when it is really melted. In tests r²SCAN-D3 lowered the potential's resting cells by 20 to 75 meV/atom, so the potential's structures are approximate.", "check_against_measurements": "None of these values has been checked against measurements.", "atoms_in_the_cell": {"Ge": 31, "S": 38, "Sb": 8}, "shows_crystalline_order": false, "formation_energy_ev_per_atom": -0.166, "r2scan_gap_ev": 0.791, "r2scan_gap_without_tail_states_ev": 1.711, "hse06_gap_ev": 1.113, "hse06_gap_without_tail_states_ev": 2.147, "relaxation": {"converged": true, "steps": 13, "energy_change_ev": -2.118, "largest_force_left_ev_per_angstrom": 0.035}, "structure_from_the_learned_potential": {"cubic_cell_side_angstrom": 12.547, "positions_angstrom": {"Ge": [[8.323, 9.334, 9.934], [9.199, 8.556, 5.84], [7.88, 5.557, 7.673], [1.151, 6.922, 11.145], [7.654, 3.697, 2.828], [12.358, 8.826, 4.364], [5.945, 3.281, 9.814], [2.143, 2.15, 10.157], [7.302, 11.313, 6.613], [7.253, 10.646, 4.243], [5.033, 3.888, 5.775], [5.157, 11.781, 11.225], [4.807, 9.058, 9.141], [6.302, 9.045, 0.73], [11.444, 3.582, 11.515], [2.332, 9.08, 6.551], [9.048, 4.55, 11.487], [5.271, 6.917, 3.321], [0.22, 4.332, 2.099], [10.932, 6.946, 8.56], [3.676, 4.487, 12.314], [4.778, 10.457, 4.058], [1.635, 11.027, 9.008], [0.59, 3.84, 5.485], [3.644, 3.707, 3.68], [11.304, 2.988, 8.155], [0.673, 8.904, 1.462], [11.191, 9.344, 11.468], [8.247, 1.957, 6.252], [5.188, 12.539, 7.16], [5.968, 2.318, 7.471]], "S": [[3.219, 5.801, 3.088], [8.624, 12.061, 3.135], [4.318, 2.349, 11.243], [1.456, 11.119, 6.645], [6.924, 4.775, 4.711], [11.454, 1.794, 10.034], [11.403, 7.111, 11.659], [4.106, 11.529, 8.973], [7.645, 2.806, 11.258], [8.88, 6.134, 9.769], [0.437, 10.357, 12.299], [11.487, 7.893, 2.525], [4.429, 9.068, 2.268], [12.242, 4.978, 8.401], [9.11, 0.008, 7.033], [7.417, 11.61, 10.178], [1.318, 10.086, 3.269], [2.041, 7.329, 0.692], [12.152, 1.903, 6.43], [5.723, 1.196, 4.172], [1.492, 4.343, 11.306], [10.57, 10.033, 9.447], [11.227, 4.415, 4.032], [8.126, 8.58, 3.889], [9.818, 6.472, 6.365], [1.56, 2.741, 3.498], [2.882, 2.994, 8.084], [9.481, 9.927, 0.252], [4.444, 9.015, 5.807], [7.682, 9.182, 7.451], [4.672, 9.438, 11.507], [10.937, 9.944, 5.697], [6.166, 6.481, 1.02], [2.412, 8.666, 8.807], [4.586, 5.89, 6.697], [1.01, 7.482, 5.699], [9.092, 3.389, 7.861], [11.648, 2.585, 0.988]], "Sb": [[9.741, 2.319, 3.869], [8.522, 5.771, 1.321], [3.583, 0.16, 5.007], [5.423, 2.401, 1.995], [5.107, 5.792, 10.324], [9.027, 12.25, 12.001], [6.877, 12.196, 1.393], [2.929, 5.414, 8.437]]}}, "structure_relaxed_by_dft": {"cubic_cell_side_angstrom": 12.547, "positions_angstrom": {"Ge": [[8.336, 9.401, 10.09], [9.327, 8.659, 5.863], [8.107, 5.728, 7.444], [1.387, 6.651, 11.258], [7.401, 3.656, 2.572], [12.439, 8.878, 4.46], [6.043, 3.322, 9.551], [2.264, 2.256, 10.402], [7.367, 11.392, 6.586], [7.227, 10.623, 4.269], [4.782, 3.795, 5.593], [5.38, 11.708, 11.243], [5.276, 8.473, 9.338], [6.182, 9.177, 1.023], [11.534, 3.502, 11.459], [2.536, 9.092, 6.626], [9.102, 4.585, 11.387], [5.109, 6.769, 3.502], [12.281, 4.135, 1.985], [11.118, 6.914, 8.916], [4.317, 4.3, 12.437], [4.772, 10.469, 4.077], [2.018, 10.972, 9.116], [0.221, 3.972, 5.31], [3.368, 3.66, 3.454], [11.285, 2.974, 8.166], [0.755, 8.882, 1.584], [11.144, 9.206, 11.619], [8.246, 2.118, 6.147], [5.221, 0.021, 7.137], [5.991, 2.365, 7.202]], "S": [[3.005, 5.809, 3.238], [8.594, 11.807, 2.999], [4.632, 2.258, 10.98], [1.666, 11.125, 6.768], [6.551, 4.83, 4.39], [11.191, 1.697, 9.943], [11.545, 7.0, 11.734], [4.179, 12.051, 9.087], [7.732, 2.815, 10.93], [8.862, 6.275, 9.705], [0.171, 10.414, 0.037], [11.703, 7.724, 2.69], [4.152, 9.619, 2.134], [12.271, 4.907, 8.602], [9.09, 0.173, 6.995], [7.518, 11.758, 10.116], [1.291, 10.199, 3.349], [2.255, 7.59, 0.623], [12.013, 1.991, 6.343], [5.755, 1.158, 4.119], [2.014, 4.212, 11.946], [10.595, 10.007, 9.63], [10.74, 4.375, 3.911], [7.975, 8.483, 4.125], [10.097, 6.666, 6.424], [1.232, 2.711, 3.472], [2.738, 2.938, 8.195], [9.206, 9.586, 0.129], [4.602, 8.995, 5.83], [7.944, 9.382, 7.498], [4.876, 9.406, 11.464], [10.959, 10.132, 5.555], [5.836, 6.525, 1.051], [2.786, 8.629, 8.833], [4.565, 5.8, 6.658], [1.041, 7.594, 5.914], [9.086, 3.549, 7.75], [11.045, 2.42, 0.96]], "Sb": [[9.488, 2.226, 3.665], [8.217, 5.833, 1.195], [3.642, 0.145, 4.988], [5.187, 2.287, 1.842], [5.101, 5.745, 10.232], [9.117, 12.087, 12.029], [6.921, 12.317, 1.228], [2.873, 5.362, 8.395]]}}, "run_times": ["a learned potential's quench at 0.5 K/ps in LAMMPS, 4 melts to a run, 4 runs (400 atoms): 6,328 to 6,832 s each on 4 vCPUs (AMD EPYC).", "a learned potential's quench of 6 small cells in LAMMPS (79 atoms): 219 s on 4 vCPUs (AMD EPYC).", "r²SCAN-D3 relaxation, 6 runs (77 to 82 atoms): 95 to 234 s each on 16 vCPUs (Intel Xeon).", "r²SCAN-D3 single point, 6 runs (77 to 82 atoms): 8 to 20 s each on 16 vCPUs (Intel Xeon).", "HSE06 single point, 6 runs (77 to 82 atoms): 19 to 39 s each on 16 vCPUs (Intel Xeon)."]}